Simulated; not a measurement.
{"film": "amorphous In–Si–Zn oxide (In:Si:Zn = 3:1:2)", "defect": "one H in an oxygen vacancy", "series": "Single H atoms in oxygen vacancies in amorphous In–Si–Zn oxide (In:Si:Zn = 3:1:2), from site to site", "method": "Plane-wave PAW DFT in our DFT code, at the one k-point (¼, ¼, ¼) and at the film's own fixed lattice. r²SCAN found the structures, with the middle of a smooth cutoff at 330 eV in the searches and then at 540 eV. HSE06, DD-PBE0 and HISS are single points at those structures, at 510 eV. DD-PBE0 has 1/ε∞ = 0.282 of exact exchange, by the film's calculated ε∞, and HISS is a double range-separated hybrid. An even number of electrons was relaxed without spin, and then tested for a lower magnetic state in r²SCAN, but in the hybrids only at saddles with a narrow gap. \"HSE06, relaxed\" is no single point, but has each structure converged again in HSE06. At each charge DFT relaxed starting structures about the site, and for a full shell that stayed there a learned potential proposed more. The lowest form at the site was taken, which needn't be the lowest in the cell. Where hops were searched, it then settled, step by step, into any lower minimum that it reaches with its electrons kept, either over less than 0.2 eV or, if that minimum is no hop away, by a way no higher than its lowest hop. Values are for the settled form unless they say otherwise. Only forms with the H on metal were searched, and a hydroxyl beside trapped electrons may lie lower, as one did by 1.1 eV in r²SCAN in a cell of amorphous SnO₂. Further electrons count as the defect's if a metal within 4.2 Å of the H has a good share of them, so their trap may be a new bond beside it. Some starts at −1 moved metals, an O or the H by 1 to 3 Å to make room for one, and how fast such a form arises is unknown. The learned potential followed up only the first round of those starts, and only where that gave a new or lower form. A hop moves an O or H by over 1.5 Å to another site, or changes what an H is bonded to. It keeps any trapped electrons at every minimum and saddle on its way, and in r²SCAN has a barrier back of at least 0.15 eV. Its barrier is r²SCAN's highest saddle over the start, with no zero-point energy or correction for images. Where it has several, those within 0.1 eV of that one were tested too, and some lower ones, as where its prefactor is large. Its rate adds the waiting time over any of them that lengthens the wait by a quarter or more in some method. An untested one may still be the slowest. A rate is along that one way, and counts no time in any minimum but the start. A hop's end may fall further. A single hop may be undone, so these aren't the activation energies of diffusion. Climbing-image nudged elastic bands (NEBs) ran towards the likeliest neighbouring minima. A saddle was sought at each hump, and any that converged was relaxed down both sides, until saddles, or NEBs with no hump, joined the two ends, or a few rounds had run. The lowest hops found are given, with each sort of end in turn. Rates are from harmonic transition-state theory with quantum modes and no thermal expansion, times Skodje and Truhlar's tunnelling factor for a parabolic barrier. A prefactor is one saddle's rate divided by exp(−barrier/kT), so it includes the zero-point energy, which the barrier leaves out. Every method's rate has r²SCAN's prefactor, in which any other mode within 15 cm⁻¹ of zero counts as 15. The modes are the whole cell's, at the lower cutoff. Structures and charges are r²SCAN's. A metal counts as bonded to O and to H within 2.65 and 2.45 Å for In, 2.15 and 1.95 Å for Si and 2.5 and 2.25 Å for Zn. A bond to O is broken or made if it passes that by 0.15 Å on both sides. Coordinates are in Å from the O, the vacant site, the H or the middle of two H.", "film's_making": "The film is modelled by 6 cubic and periodic cells of 145 atoms, with no surface and no hydrogen of their own. They're fully oxidised (In at +3, Si at +4, Zn at +2), so no cation dopes them, and they have no carriers. A learned potential cooled each from a melt, at 30 K/ps from 1,900 to 700 K, at no pressure. Its cations began mixed at random, and cells so small can't show whether they would separate. r²SCAN relaxed the cells to zero pressure, though a cube keeps a shear stress, mostly of 1 to 2 GPa, and aged them: it put a vacancy (neutral, and +2) or a proton at each O, or a hydride beside each metal atom, relaxed, undid that and relaxed again, and kept forms that were over 0.04 eV lower with no O–O or metal–metal bond. A wider search can still find lower ones. A sputtered or ALD film isn't made so, and its structure may differ.", "known_errors": "A random sample of defects was repeated, across some tens of amorphous oxides of In or Sn with various other cations. At the same structures, 55 r²SCAN barriers differed in VASP by 0.04 eV (root mean square; 5% of their mean). Against the RPA at the same structures, 227 barriers differed by 14% of their mean in r²SCAN, 8% in HSE06, 7% in DD-PBE0 and 18% in HISS (root mean squares). On average r²SCAN's were 7% lower, and HISS's 7% higher. The following tests are of the same methods in amorphous In–Ga–Zn oxides, and not in this film. At 34 sites r²SCAN's search was repeated with twice the effort and another seed. Of their 50 lowest barriers, 37 stayed within 0.05 eV. The rest moved by a median of 24%, and three several-fold, mostly as the defect began in another form. At the full cutoff and with opposite finite differences, 12 hops' r²SCAN prefactors moved by 0.08 of a decade (root mean square; 20%), but the harmonic approximation itself wasn't tested. Converged again in cells eight times as large, in r²SCAN at the lower cutoff, 61 barriers moved by 0.10 eV (root mean square; 12% of their mean), and most where the defect rearranges the film widely. Nine more had saddles whose filled level lay over r²SCAN's conduction edge or within 0.3 eV of it, and at least four of those ionised. Even with their electrons kept at the defect, the nine fell by 25% on average (17% in HSE06 at those structures), and two by over 75%.", "lab_check": "Nothing that this method gives for defects in this film has been checked against measurements. Against six measured amorphous oxides with Sn or Mg, HSE06's gaps were on average 31% too narrow, and HISS's and DD-PBE0's 12 and 15% off (root mean squares). What follows is of the same method in oxides of In, Ga and Zn alone. We found no measured barrier or rate that is known to be this defect's, so these values are unchecked. Models of films' anneals and transistors' drift that were built on like calculations have missed their tests against measurements.", "cell": {"atoms": "In30 Si10 Zn20 O85", "side_Å": 12.18, "film's_density_g/cm³": 5.81}, "site": "cell 6, site 122 (In2Zn), an O that was chosen at random, apart from its cell's others", "charges": [{"charge": "+1", "start": {"vacant_O_site_in_the_perfect_film": {"its_metals_(and_how_many_O_each_has)": "Zn at 1.94 Å (4 O), In at 2.08 Å (6 O), In at 2.10 Å (5 O)", "Bader_charge_e": -1.28, "electron's_potential_energy_over_the_mean_at_O_eV": 0.54}, "hydrogen_is": "H on metal", "hydrogen": [{"nearest_O_Å": 2.641, "its_metals": "Zn at 1.78 Å (3 O), In at 1.78 Å (3 O)", "Bader_charge_e": -0.4}]}, "search": "36 relaxations at neighbouring places, 24 NEBs and 29 saddles", "hops": [{"hop": "from H on metal to a hydroxyl", "saddles_on_the_way": 1, "H_moves_Å": [3.44], "film's_change": {"furthest_move": "Zn by 1.46 Å", "move_over_0.5_Å": "1 Zn", "bonds_broken": "1 Zn–O", "bonds_made": "1 Zn–O"}, "saddle": {"its_unstable_mode_moves_most": "H", "hydrogen": [{"nearest_O_Å": 1.5, "its_metals": "In at 1.93 Å (4 O)", "Bader_charge_e": -0.02}], "atoms_within_3.5_Å_of_the_moving_H_xyz": "H 0.00 0.00 0.00; O -1.41 0.22 -0.47; In 1.00 -0.92 1.37; Zn 2.05 0.97 -0.31; Zn -0.64 1.80 -1.29; O -0.16 -2.57 0.58; Zn -2.26 0.17 1.37; O 1.15 2.61 -0.63; O 0.01 -1.57 -2.63; In -2.09 -0.83 -2.20; O 0.45 0.16 3.13; O -1.48 1.75 2.22; Si -1.78 -2.73 0.63; In 0.72 -3.01 -1.40; O -2.36 -2.35 -0.84; O -1.39 3.14 -0.13; O 2.47 0.86 -2.25; O 3.34 0.19 0.85; O -2.31 -1.80 1.88", "imaginary_wavenumber_cm⁻¹": 1086}, "end": {"hydrogen_is": "a hydroxyl", "hydrogen": [{"nearest_O_Å": 0.966, "next_O_Å": 2.61, "between_those_O_Å": 2.84, "nearest_O's_metals": "Zn at 1.91 Å (4 O), In at 2.08 Å (5 O)", "Bader_charge_e": 0.58}], "trapped_electrons": {"of_the_highest_filled_level": "In with 3 O has 28% (and gains 0.85 e), Zn with 3 O has 15% (and gains 0.26 e)", "closest_of_those_metals": "In–Zn at 2.56 Å, against 3.52 in the perfect film"}}, "end_over_the_start_eV": {"r²SCAN": -0.79, "HSE06": -0.93, "DD-PBE0": -0.92, "HISS": -0.86, "HSE06, relaxed": -0.93}, "barrier_eV": {"r²SCAN": 0.66, "HSE06": 0.68, "DD-PBE0": 0.72, "HISS": 0.88, "HSE06, relaxed": 0.69}, "barrier's_range_across_methods": {"eV": 0.22, "percent_of_their_mean": 30}, "zero-point_change_eV": -0.08, "rates": {"100 °C": {"prefactor_THz": 280.0, "log10_of_the_rate_per_second": {"r²SCAN": 5.5, "HSE06": 5.2, "DD-PBE0": 4.7, "HISS": 2.6, "HSE06, relaxed": 5.2}, "range_in_decades": 3.0, "H's_rate_over_D's": 3.2}, "250 °C": {"prefactor_THz": 110.0, "log10_of_the_rate_per_second": {"r²SCAN": 7.7, "HSE06": 7.4, "DD-PBE0": 7.1, "HISS": 5.6, "HSE06, relaxed": 7.4}, "range_in_decades": 2.1, "H's_rate_over_D's": 2.1}, "400 °C": {"prefactor_THz": 74.0, "log10_of_the_rate_per_second": {"r²SCAN": 8.9, "HSE06": 8.7, "DD-PBE0": 8.5, "HISS": 7.3, "HSE06, relaxed": 8.7}, "range_in_decades": 1.6, "H's_rate_over_D's": 1.8}}}, {"hop": "from H on metal to a hydroxyl", "saddles_on_the_way": 1, "H_moves_Å": [1.72], "film's_change": {"furthest_move": "O by 0.60 Å", "move_over_0.5_Å": "1 O", "bonds_broken": "2 In–O"}, "saddle": {"its_unstable_mode_moves_most": "H", "hydrogen": [{"nearest_O_Å": 1.517, "its_metals": "In at 2.02 Å (3 O), Zn at 2.02 Å (3 O)", "Bader_charge_e": 0.0}], "atoms_within_3.5_Å_of_the_moving_H_xyz": "H 0.00 0.00 0.00; O -0.54 -0.60 -1.28; In 0.24 -0.37 1.97; Zn 1.39 1.43 0.34; In -0.01 -2.53 -0.73; O -0.86 -2.11 1.33; O 2.03 -1.51 -0.81; Zn -1.34 2.25 -0.48; O -2.52 0.93 0.19; O 1.83 1.42 -1.58; In 0.46 0.27 -2.91; O 0.46 3.07 0.10; In -2.80 -0.29 -1.44; O 2.72 0.74 1.52; O -0.70 2.17 -2.42", "imaginary_wavenumber_cm⁻¹": 1134}, "end": {"hydrogen_is": "a hydroxyl", "hydrogen": [{"nearest_O_Å": 0.982, "next_O_Å": 2.51, "between_those_O_Å": 2.91, "nearest_O's_metals": "In at 2.14 Å (6 O), In at 2.17 Å (6 O), In at 2.35 Å (5 O)", "Bader_charge_e": 0.55}], "trapped_electrons": {"of_the_highest_filled_level": "In with 3 O has 26% (and gains 0.87 e), Zn with 3 O has 12% (and gains 0.24 e)", "closest_of_those_metals": "In–Zn at 2.61 Å, against 3.52 in the perfect film"}}, "end_over_the_start_eV": {"r²SCAN": -0.08, "HSE06": -0.2, "DD-PBE0": -0.18, "HISS": -0.1, "HSE06, relaxed": -0.2}, "barrier_eV": {"r²SCAN": 0.89, "HSE06": 0.93, "DD-PBE0": 0.97, "HISS": 1.13, "HSE06, relaxed": 0.93}, "barrier's_range_across_methods": {"eV": 0.24, "percent_of_their_mean": 25}, "zero-point_change_eV": -0.09, "rates": {"100 °C": {"prefactor_THz": 630.0, "log10_of_the_rate_per_second": {"r²SCAN": 2.8, "HSE06": 2.2, "DD-PBE0": 1.7, "HISS": -0.4, "HSE06, relaxed": 2.2}, "range_in_decades": 3.2, "H's_rate_over_D's": 3.4}, "250 °C": {"prefactor_THz": 220.0, "log10_of_the_rate_per_second": {"r²SCAN": 5.8, "HSE06": 5.4, "DD-PBE0": 5.0, "HISS": 3.5, "HSE06, relaxed": 5.4}, "range_in_decades": 2.3, "H's_rate_over_D's": 2.1}, "400 °C": {"prefactor_THz": 150.0, "log10_of_the_rate_per_second": {"r²SCAN": 7.5, "HSE06": 7.2, "DD-PBE0": 6.9, "HISS": 5.7, "HSE06, relaxed": 7.2}, "range_in_decades": 1.8, "H's_rate_over_D's": 1.8}}}, {"hop": "H moves among the metals", "saddles_on_the_way": 1, "H_moves_Å": [1.88], "film's_change": {"furthest_move": "O by 2.04 Å", "move_over_0.5_Å": "4 O and 2 In", "bonds_broken": "2 In–O", "bonds_made": "5 In–O"}, "saddle": {"its_unstable_mode_moves_most": "O", "hydrogen": [{"nearest_O_Å": 2.427, "its_metals": "Zn at 1.71 Å (4 O), In at 1.81 Å (4 O)", "Bader_charge_e": -0.42}], "moving_O's_metals": "Zn at 1.80 Å (3 O), In at 2.12 Å (4 O), In at 2.14 Å (6 O)", "atoms_within_3.5_Å_of_the_moving_O_xyz": "O 0.00 0.00 0.00; Zn -0.18 1.59 -0.83; In -1.35 -0.72 1.47; In 1.68 -1.30 -0.27; O 0.44 -1.97 1.64; O 0.72 -1.34 -2.24; H -2.61 0.33 0.71; In -1.22 -2.05 -1.64; O 2.73 -0.13 1.24; O 0.33 1.53 -2.74; O -2.36 -2.13 0.17; O -1.53 0.90 2.91; In 1.67 -0.75 2.88; O 3.08 -0.32 -1.57", "imaginary_wavenumber_cm⁻¹": 95}, "end": {"hydrogen_is": "H on metal", "hydrogen": [{"nearest_O_Å": 2.471, "its_metals": "Zn at 1.66 Å (4 O), In at 1.80 Å (5 O)", "Bader_charge_e": -0.42}]}, "end_over_the_start_eV": {"r²SCAN": 1.5, "HSE06": 1.57, "DD-PBE0": 1.58, "HISS": 1.65, "HSE06, relaxed": 1.57}, "barrier_eV": {"r²SCAN": 1.66, "HSE06": 1.75, "DD-PBE0": 1.78, "HISS": 1.88, "HSE06, relaxed": 1.75}, "barrier's_range_across_methods": {"eV": 0.22, "percent_of_their_mean": 13}, "zero-point_change_eV": 0.01, "rates": {"100 °C": {"prefactor_THz": 2.6, "log10_of_the_rate_per_second": {"r²SCAN": -10.0, "HSE06": -11.3, "DD-PBE0": -11.6, "HISS": -13.0, "HSE06, relaxed": -11.2}, "range_in_decades": 3.0, "H's_rate_over_D's": 0.9}, "250 °C": {"prefactor_THz": 3.0, "log10_of_the_rate_per_second": {"r²SCAN": -3.5, "HSE06": -4.4, "DD-PBE0": -4.7, "HISS": -5.7, "HSE06, relaxed": -4.4}, "range_in_decades": 2.1, "H's_rate_over_D's": 1.0}, "400 °C": {"prefactor_THz": 3.1, "log10_of_the_rate_per_second": {"r²SCAN": 0.1, "HSE06": -0.6, "DD-PBE0": -0.8, "HISS": -1.6, "HSE06, relaxed": -0.6}, "range_in_decades": 1.7, "H's_rate_over_D's": 1.0}}}]}], "note_on_the_runs": "A run of rough relaxations has up to four, with the time of all and the steps of the longest.", "run_times": ["rough r²SCAN relaxations of a search, in our DFT code, 9 runs (145 atoms): 422 to 1,521 s each on 4 vCPUs (AMD EPYC, Intel Xeon).", "rough r²SCAN bands, with their saddles and descents, in our DFT code, 24 runs (145 atoms): 316 to 4,217 s each on 4 vCPUs (AMD EPYC, Intel Xeon).", "r²SCAN saddle search and single point, in our DFT code, 3 runs (145 atoms): 209 to 450 s each on 8 vCPUs (Intel Xeon).", "single points in HSE06, DD-PBE0, HISS, with the search for lower states, in our DFT code, 5 runs (145 atoms): 511 to 1,498 s each on 16 vCPUs (AMD EPYC, Intel Xeon).", "HSE06 saddle search and single point, in our DFT code, 2 runs (145 atoms): 548 to 602 s each on 16 vCPUs (AMD EPYC, Intel Xeon).", "r²SCAN relaxation and single point, in our DFT code, 3 runs (145 atoms): 194 to 384 s each on 8 vCPUs (AMD EPYC, Intel Xeon).", "HSE06 relaxation and single point, in our DFT code, 3 runs (145 atoms): 336 to 837 s each on 16 vCPUs (AMD EPYC, Intel Xeon).", "the whole cell's rough r²SCAN force constants, by finite differences, in our DFT code, 4 runs (145 atoms): 124 to 150 s each on one H100.", "single points in HSE06, DD-PBE0, HISS, with the search for lower states, in our DFT code (145 atoms): 40 s on one H100.", "HSE06 saddle search and single point, in our DFT code (145 atoms): 35 s on one H100."]}